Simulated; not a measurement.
{"material": "amorphous Si₅₁La₄₉ oxynitride with 14% N", "family": "silicate, aluminate and oxynitride glasses", "design": {"Al": 0, "Mg": 0, "Sr": 0, "La": 49, "Y": 0, "Sc": 0, "Ta": 0, "Ti": 0, "nitrogen": 14}, "nominal_atomic_percent": {"Si": 19.32, "La": 18.56, "O": 53.43, "N": 8.7}, "method": "One small cell of this glass, which a learned potential quenched from the melt. r²SCAN in the DFT code relaxed the atoms without spin, in a cell whose volume the potential had set, and HSE06 was run on the result. A gap lies between a cell's highest filled and lowest empty levels at Γ, so tail and defect states count. The formation energy is from the elements' crystals and O₂ and N₂ molecules, with no correction. The quench is many orders of magnitude faster than any real melt's, and the glass has no hydrogen or pores, so a deposited film may be denser or lighter. This composition may crystallise, unmix or lose nitrogen when it is really melted.", "check_against_measurements": "None of these values has been checked against measurements.", "atoms_in_the_cell": {"La": 15, "N": 7, "O": 44, "Si": 16}, "shows_crystalline_order": false, "formation_energy_ev_per_atom": -3.063, "r2scan_gap_ev": 3.991, "hse06_gap_ev": 5.068, "relaxation": {"converged": true, "steps": 10, "energy_change_ev": -0.132, "largest_force_left_ev_per_angstrom": 0.057}, "structure_from_the_learned_potential": {"cubic_cell_side_angstrom": 10.619, "positions_angstrom": {"La": [[1.58, 1.809, 1.022], [9.232, 0.729, 5.804], [2.978, 5.626, 10.275], [10.303, 7.264, 2.854], [1.55, 0.051, 8.139], [7.929, 4.571, 6.117], [4.704, 2.69, 7.89], [5.551, 8.394, 2.271], [3.273, 6.645, 5.381], [8.559, 2.943, 2.292], [8.795, 10.276, 0.16], [4.685, 9.927, 5.693], [5.162, 2.941, 4.112], [7.043, 5.636, 10.295], [10.024, 7.438, 7.606]], "N": [[7.76, 7.309, 3.375], [10.574, 4.342, 8.173], [3.259, 3.892, 1.483], [2.175, 2.397, 3.525], [4.057, 1.63, 0.186], [8.028, 7.921, 6.202], [6.172, 8.846, 8.135]], "O": [[1.982, 7.54, 0.549], [2.766, 4.04, 8.127], [9.941, 5.766, 5.067], [5.967, 6.086, 1.863], [8.978, 3.639, 9.874], [5.09, 4.042, 10.074], [1.779, 10.295, 0.074], [8.473, 5.284, 1.784], [7.206, 6.161, 7.925], [0.474, 8.775, 9.196], [4.205, 8.262, 3.982], [3.609, 4.74, 4.036], [0.781, 4.55, 0.186], [1.374, 4.286, 5.823], [10.392, 8.85, 1.112], [6.53, 0.569, 6.734], [4.731, 9.472, 10.497], [0.911, 1.498, 6.084], [9.766, 3.255, 4.461], [7.168, 10.442, 1.913], [9.417, 9.203, 4.169], [1.638, 6.308, 7.478], [6.0, 2.986, 1.757], [1.083, 4.857, 3.274], [8.727, 2.564, 7.323], [1.9, 10.49, 4.421], [4.925, 6.944, 9.746], [3.9, 0.39, 8.447], [7.018, 8.201, 0.018], [6.277, 0.627, 9.401], [7.627, 1.531, 3.995], [5.189, 0.575, 3.579], [5.32, 7.193, 6.262], [9.486, 6.29, 9.783], [7.078, 4.607, 3.894], [2.651, 8.991, 6.428], [3.547, 1.576, 5.777], [6.883, 9.595, 4.384], [9.876, 1.394, 1.329], [8.523, 10.313, 8.319], [0.037, 1.657, 9.057], [5.862, 3.621, 6.246], [1.289, 7.845, 4.494], [0.201, 9.488, 6.412]], "Si": [[1.087, 8.804, 0.112], [1.455, 4.687, 7.42], [1.421, 9.21, 5.341], [7.275, 5.821, 2.813], [6.771, 0.304, 3.385], [9.731, 2.852, 8.535], [0.206, 4.461, 4.662], [5.687, 8.355, 9.701], [4.668, 0.39, 9.907], [10.194, 4.863, 9.821], [6.932, 10.41, 8.079], [4.675, 3.102, 0.786], [6.662, 7.493, 7.1], [2.544, 3.989, 3.046], [8.065, 8.412, 4.598], [2.101, 1.476, 4.949]]}}, "structure_relaxed_by_dft": {"cubic_cell_side_angstrom": 10.619, "positions_angstrom": {"La": [[1.606, 1.803, 1.038], [9.224, 0.701, 5.81], [2.951, 5.585, 10.281], [10.304, 7.281, 2.882], [1.561, 0.034, 8.165], [7.932, 4.589, 6.107], [4.629, 2.738, 7.902], [5.522, 8.385, 2.255], [3.296, 6.643, 5.431], [8.581, 2.938, 2.272], [8.819, 10.278, 0.17], [4.682, 10.006, 5.651], [5.187, 2.995, 4.113], [7.051, 5.655, 10.33], [9.925, 7.466, 7.657]], "N": [[7.767, 7.337, 3.335], [10.529, 4.318, 8.173], [3.277, 3.875, 1.506], [2.14, 2.402, 3.522], [4.109, 1.665, 0.111], [7.953, 7.985, 6.156], [6.107, 8.81, 8.099]], "O": [[1.994, 7.525, 0.549], [2.7, 4.08, 8.145], [9.933, 5.803, 5.061], [5.959, 6.094, 1.88], [8.956, 3.609, 9.887], [5.078, 4.09, 10.072], [1.823, 10.273, 0.075], [8.459, 5.283, 1.805], [7.401, 6.24, 7.97], [0.455, 8.782, 9.231], [4.285, 8.258, 4.066], [3.593, 4.746, 4.052], [0.782, 4.431, 0.182], [1.362, 4.316, 5.823], [10.429, 8.87, 1.149], [6.627, 0.484, 6.684], [4.741, 9.478, 10.474], [0.885, 1.519, 6.091], [9.761, 3.293, 4.471], [7.15, 10.525, 1.846], [9.391, 9.24, 4.166], [1.536, 6.33, 7.511], [6.034, 3.027, 1.721], [1.076, 4.875, 3.271], [8.667, 2.535, 7.333], [1.942, 10.5, 4.465], [4.914, 6.923, 9.774], [3.934, 0.392, 8.399], [7.02, 8.182, 10.596], [6.332, 0.581, 9.363], [7.641, 1.528, 3.987], [5.18, 0.649, 3.548], [5.359, 6.869, 6.37], [9.531, 6.265, 9.858], [7.061, 4.641, 3.919], [2.69, 8.993, 6.447], [3.527, 1.637, 5.774], [6.823, 9.601, 4.278], [9.901, 1.417, 1.29], [8.545, 10.167, 8.315], [10.602, 1.6, 9.039], [5.889, 3.571, 6.282], [1.33, 7.874, 4.479], [0.222, 9.491, 6.412]], "Si": [[1.102, 8.8, 0.133], [1.389, 4.716, 7.417], [1.46, 9.208, 5.364], [7.271, 5.833, 2.823], [6.752, 0.346, 3.331], [9.696, 2.824, 8.53], [0.2, 4.502, 4.666], [5.67, 8.337, 9.686], [4.709, 0.392, 9.858], [10.188, 4.813, 9.839], [6.961, 10.337, 8.053], [4.697, 3.121, 0.773], [6.659, 7.456, 7.102], [2.534, 3.991, 3.06], [8.025, 8.455, 4.554], [2.076, 1.495, 4.957]]}}, "run_times": ["a learned potential's quench at 7 K/ps in LAMMPS, 4 melts to a run, 4 runs (401 to 404 atoms): 2,906 to 3,368 s each on 4 vCPUs (Intel Xeon).", "a learned potential's quench of 6 small cells in LAMMPS (79 atoms): 244 s on 4 vCPUs (AMD EPYC).", "r²SCAN relaxation, 6 runs (79 to 82 atoms): 41 to 98 s each on 16 vCPUs (Intel Xeon).", "r²SCAN single point, 6 runs (79 to 82 atoms): 8 to 13 s each on 16 vCPUs (Intel Xeon).", "HSE06 single point, 6 runs (79 to 82 atoms): 26 to 56 s each on 16 vCPUs (Intel Xeon)."]}